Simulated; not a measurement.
{"formula": "SrRhSn", "space_group": "P4/nmm", "property": "Bader charges", "method": {"name": "r²SCAN+rVV10, with Bader's analysis of the density", "program": "our DFT code", "known_error": "In our tests on over 100 crystals, our DFT code's and VASP's mean charges of an element differed by 0.01 e in the median, and by about 0.3 e at most, in perchlorates, where our DFT code's match a calculation with all the electrons."}, "notes": ["A Bader charge is not an oxidation state: in a salt it's usually smaller, and in an alloy it also counts how the atoms share the space.", "Our own script averages the atoms' charges, and gives any maximum of the density on a bond between two like atoms of a non-metal or metalloid to those atoms.", "Electrons between the atoms, as in an electride, count as an atom's unless the density has a maximum there.", "The values leave out spin–orbit coupling."], "caution": "The crystal's structure or ground state is in some doubt; see the notes after the results.", "structure": {"origin_choice": 2, "cell": {"a": 4.523, "c": 7.453}, "sites": [["Sr", "2c", 0.25, 0.25, 0.3157], ["Rh", "2a", 0.75, 0.25, 0], ["Sn", "2c", 0.25, 0.25, 0.8089]], "relaxed_in": "r²SCAN+rVV10", "starting_structure": "a guess, made by putting other elements into a structure that a learned potential had relaxed, and scaling its cell"}, "values": {"mean_charges_e": {"Sr": 1.3, "Rh": -0.85, "Sn": -0.45}, "mean_basin_volumes_Å3": {"Sr": 21.3, "Rh": 21.9, "Sn": 33.0}}, "ground_state": {"method": "r²SCAN+rVV10", "program": "our DFT code", "energy_above_hull_meV_per_atom": 17, "magnetic_order": "none"}, "notes_on_the_results": {"notes": ["The remaining notes are on the crystal's structure and ground state.", "The crystal's relaxation moved far from the starting structure.", "The crystal's strongest bonds, judged by their lengths, formed layers before its relaxation, and now form a three-dimensional network."]}, "run_times": {"this_property": ["Our DFT code, r²SCAN+rVV10 single point with Bader charges (6 atoms, 576 k-points): 24 s on 4 vCPUs (AMD EPYC)."]}}